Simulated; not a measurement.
{"title": "Ordered monolayers of R–SH (R = undecyl) on bare NiAl(110)", "method": "Plane-wave PAW DFT in VASP 6.6.1, at 0 K with no vibrations. rev-vdW-DF2 relaxed the structures, and r²SCAN+rVV10, optB88-vdW and BEEF-vdW are single points on those. The three vdW-DFs use VASP's recommended PAW datasets at 500 eV, and r²SCAN+rVV10 harder ones at 600 eV. The single points have real-space projectors, a dipole correction and on a metal a finer mesh of k-points than the relaxations. Smearing is Gaussian, of 0.15 eV on a metal and otherwise 0.03, and energies are extrapolated to none. At each density, rigid molecules with extended chains were packed from random starts, the learned potential PET-MAD-S with D3 relaxed and varied the best of those, and DFT relaxed the lowest few. The free molecule is the lowest of up to four conformers, with its chain extended.", "known_errors": "This kind of calculation missed our marks against measured monolayers, each of which was compared at its measured density, or else at the one with the lowest energy per molecule. For 33 layers the change of work function was off by 0.5 to 0.6 eV (69 to 87%, by the functional), mostly too negative, which is about as poor as guessing one value. Only 8 of those were measured from a clean face, and there rev-vdW-DF2 was off by 0.4 eV (56%). The tilts of 22 were off by 23° (109%), mostly too large. The thicknesses of 13 were off by 18%, and the densities of 18 by 19%, both mostly too small. The energies are unchecked. A second, harder search of 55 random layers found a packing over 0.1 eV lower for 3 of them, by up to 0.3 eV (16%). It moved their changes of work function, which depend strongly on the packing, by about 0.14 eV (12%) on average, and by up to 1.6 eV. Finer k-points moved 16 layers' energies by at most 0.02 eV (0.3% on average). The layer is a perfect crystal with at most three molecules in its cell, on a flat face. So small a cell can space the heads unevenly, which overstates a layer's crowding. A real layer has disordered chains, domains and pinholes, and may rebuild the face, as thiolates do on Cu, Ag and Au by binding adatoms. The search started from the stated form of the head, with acidic protons free to move, so another form may be lower. No barrier to forming the layer, or to its falling apart, was calculated. The energies leave out the entropy that a gas loses on binding, and any solvent, so they don't by themselves say which density forms. ", "face": {"name": "bare NiAl(110)", "made": "The slab was cut from the bulk crystal, with 4 atomic layers. The lowest 2 are held at the bulk's places. It keeps the lattice constants of r²SCAN+rVV10, and was relaxed again in each layer's own cell."}, "molecule": {"formula": "C₁₁H₂₄S", "smiles": "SCCCCCCCCCCC", "R": "undecyl"}, "equation": "R–SH → RS* + ½ H₂", "notation": "* marks what is on the face, and a negative energy is downhill from the clean face and the gas. A tilt is from the face's normal, and the thickness runs from the clean face's highest atom to each molecule's highest, both other than H, and is averaged over the cell's molecules. The change of work function is that of the vacuum level over the face, against that under the slab.", "layers": [{"molecules_per_nm²": 4.33, "area_per_molecule_Å²": 23.1, "molecules_in_the_cell": 1, "k_points": "9×9", "energy_of_the_equation_per_molecule_eV": {"rev-vdW-DF2": -2.0, "r²SCAN+rVV10": -2.06, "optB88-vdW": -2.35, "BEEF-vdW": -1.39}, "energy_per_area_in_rev-vdW-DF2_eV_per_nm²": -8.7, "change_of_work_function_eV": {"rev-vdW-DF2": -1.23, "r²SCAN+rVV10": -1.35, "optB88-vdW": -1.2, "BEEF-vdW": -1.14}, "work_function_of_the_clean_slab_eV": {"rev-vdW-DF2": 4.95, "r²SCAN+rVV10": 4.9, "optB88-vdW": 4.92, "BEEF-vdW": 4.93}, "tilt_of_each_tail_degrees": [44], "thickness_Å": 12.2, "gauche_bonds_within_the_cell's_tails": 0, "each_molecule's_bonds_to_the_face_Å": ["S–Ni 2.27, S–Al 2.36"], "packings_relaxed_with_the_potential": 63, "DFT's_other_packings_above_it_eV_per_molecule": [0.0, 0.05]}, {"molecules_per_nm²": 3.46, "area_per_molecule_Å²": 28.9, "molecules_in_the_cell": 2, "k_points": "5×6", "energy_of_the_equation_per_molecule_eV": {"rev-vdW-DF2": -2.07, "r²SCAN+rVV10": -2.12, "optB88-vdW": -2.4, "BEEF-vdW": -1.63}, "energy_per_area_in_rev-vdW-DF2_eV_per_nm²": -7.2, "change_of_work_function_eV": {"rev-vdW-DF2": -1.06, "r²SCAN+rVV10": -1.16, "optB88-vdW": -1.03, "BEEF-vdW": -0.98}, "work_function_of_the_clean_slab_eV": {"rev-vdW-DF2": 4.89, "r²SCAN+rVV10": 4.86, "optB88-vdW": 4.88, "BEEF-vdW": 4.89}, "tilt_of_each_tail_degrees": [52, 52], "thickness_Å": 10.6, "gauche_bonds_within_the_cell's_tails": 0, "each_molecule's_bonds_to_the_face_Å": ["S–Ni 2.29, S–Al 2.37", "S–Ni 2.29, S–Al 2.37"], "packings_relaxed_with_the_potential": 80, "DFT's_other_packings_above_it_eV_per_molecule": [0.02, 0.11]}], "between_the_densities": {"molecules_per_nm²_with_the_lowest_energy_per_molecule": {"rev-vdW-DF2": 3.46, "r²SCAN+rVV10": 3.46, "optB88-vdW": 3.46, "BEEF-vdW": 3.46}, "one_density_is_within_0.05_eV_of_the_lowest_in_every_method": true, "energy_of_each_added_molecule_eV": {"from 3.46 to 4.33 per nm²": {"rev-vdW-DF2": -1.7, "r²SCAN+rVV10": -1.8, "optB88-vdW": -2.1, "BEEF-vdW": -0.4}}, "note": "An added molecule's energy is a small difference between two layers, which magnifies their errors several times."}, "structure_of_one_layer": {"molecules_per_nm²": 4.33, "cell_Å": [[-2.857, 4.041, 0.0], [-2.857, -4.041, 0.0], [0.0, 0.0, 42.0]], "atoms_Å": ["Ni -2.86 2.02 1.00 held", "Al -4.29 0.00 1.00 held", "Ni 0.00 0.00 3.02 held", "Al -1.43 -2.02 3.02 held", "Ni -2.90 -2.06 5.09", "Al -1.40 -0.05 5.04", "Ni -2.82 -0.03 6.92", "Al -1.42 1.93 7.25", "Ni -2.86 -2.02 1.00 held", "Al -1.43 0.00 1.00 held", "Ni -2.86 0.00 3.02 held", "Al -1.43 2.02 3.02 held", "Ni -2.83 1.98 5.05", "Al -4.31 -0.03 5.05", "Ni 0.00 -0.02 7.12", "Al -1.42 -2.04 7.06", "S -4.78 -0.70 9.07", "C -5.95 -1.53 10.23", "C -7.01 -0.58 10.78", "C -7.81 -1.24 11.91", "C -8.87 -0.34 12.53", "C -9.57 -0.99 13.73", "C -10.66 -0.11 14.34", "C -11.31 -0.73 15.58", "C -12.39 0.15 16.20", "C -13.01 -0.43 17.48", "C -14.12 0.44 18.06", "C -14.73 -0.13 19.34", "H -6.41 -2.40 9.73", "H -5.31 -1.91 11.04", "H -6.52 0.33 11.16", "H -7.68 -0.27 9.96", "H -7.11 -1.58 12.70", "H -8.28 -2.16 11.52", "H -9.61 -0.06 11.76", "H -8.40 0.60 12.86", "H -10.01 -1.96 13.42", "H -8.82 -1.24 14.50", "H -11.44 0.10 13.58", "H -10.23 0.87 14.61", "H -11.75 -1.71 15.32", "H -10.53 -0.94 16.33", "H -11.96 1.15 16.43", "H -13.19 0.34 15.46", "H -12.22 -0.57 18.24", "H -13.41 -1.44 17.27", "H -13.72 1.45 18.26", "H -14.91 0.58 17.30", "H -15.54 0.51 19.72", "H -15.15 -1.13 19.16", "H -13.97 -0.23 20.13"]}, "run_times": ["rev-vdW-DF2 relaxation of a molecule in VASP, with the learned potential PET-MAD-S choosing the steps, 2 runs (36 atoms): 299 to 651 s each on 32 vCPUs (AMD EPYC).", "single points of a molecule in VASP, in rev-vdW-DF2, optB88-vdW, BEEF-vdW (36 atoms): 422 s on 32 vCPUs (AMD EPYC).", "single points of a molecule in VASP, in r²SCAN+rVV10 (36 atoms): 440 s on 32 vCPUs (AMD EPYC).", "rev-vdW-DF2 relaxation of a molecule in VASP, with the learned potential PET-MAD-S choosing the steps (2 atoms): 160 s on 8 vCPUs (AMD EPYC).", "single points of a molecule in VASP, in rev-vdW-DF2, optB88-vdW, BEEF-vdW (2 atoms): 206 s on 8 vCPUs (AMD EPYC).", "single points of a molecule in VASP, in r²SCAN+rVV10 (2 atoms): 183 s on 8 vCPUs (AMD EPYC).", "search over packings with the learned potential PET-MAD-S and D3 (51 atoms): 188 s on 16 vCPUs (AMD EPYC).", "rev-vdW-DF2 relaxation in VASP, with the learned potential PET-MAD-S choosing the steps, 6 runs (51 to 110 atoms): 888 to 3,225 s each on 32 vCPUs (AMD EPYC, Intel Xeon).", "rev-vdW-DF2 relaxation in VASP, with the learned potential PET-MAD-S choosing the steps, 5 runs (16 to 40 atoms): 409 to 1,581 s each on 16 vCPUs (AMD EPYC, Intel Xeon).", "single points in VASP, in rev-vdW-DF2, optB88-vdW, BEEF-vdW, 3 runs (51 to 110 atoms): 1,178 to 3,819 s each on 32 vCPUs (AMD EPYC, Intel Xeon).", "single points in VASP, in r²SCAN+rVV10, 4 runs (16 to 110 atoms): 2,711 to 13,670 s each on 32 vCPUs (AMD EPYC, Intel Xeon).", "single points in VASP, in rev-vdW-DF2, with spin, 2 runs (51 to 110 atoms): 455 to 1,401 s each on 32 vCPUs (AMD EPYC, Intel Xeon).", "single points in VASP, in rev-vdW-DF2, optB88-vdW, BEEF-vdW, 3 runs (16 to 40 atoms): 1,875 to 3,992 s each on 16 vCPUs (AMD EPYC).", "search over packings with the learned potential PET-MAD-S and D3 (110 atoms): 491 s on 32 vCPUs (AMD EPYC)."]}